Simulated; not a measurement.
{"series": "Pairs of Ca on a site of Y with a defect on a site of O in bixbyite Y2O3, at the charge -1", "what_changes": "the partner", "about": "These values are gathered from the members' own records, and the series may have further members that aren't given here. A pair of members is compared in the methods that have both. The methods disagree on it if two put it in opposite orders, each by more than any stated margin, and it's otherwise too close to tell if one is within that margin. Signs are counted likewise. A percentage is null where the mean size is within the margin. Agreement between methods doesn't show that they're right.", "quantities": [{"quantity": "the relaxation volume with the Fermi level tied to the valence band's edge, in Å³", "methods_and_checks": ["Plane-wave PAW DFT, from supercells' stresses, with each method on its own lattice. Against measurements, and as a share of their mean size, HSE06 missed the volumes of 12 dopants in Si, Ge, GaAs and diamond by 20% on average, the pressure shifts of 16 levels in Si, Ge, GaAs and InP by 19%, and the traceless dipoles of 6 defects in Si and diamond by 26%, with every clear sign right. Most of those levels' shifts are largely the band's own. No other host was checked, and so no oxide or nitride."], "members": [{"member": "F on a site of O", "HSE06": 5.4, "DD-r²SCAN": 5.0, "r²SCAN": 4.9, "HSEsol": 4.8}, {"member": "N on a site of O", "HSE06": 6.5, "DD-r²SCAN": 6.3, "r²SCAN": 6.0}, {"member": "a vacancy of O", "HSE06": 4.5, "DD-r²SCAN": 4.4, "r²SCAN": 4.2}], "agreement": {"margin": 0.7, "all methods": {"on_each_member's_sign": {"agree": 3, "disagree": 0}, "on_each_pair's_order": {"agree": 2, "disagree": 0, "too_close_to_tell": 1}}, "DD-r²SCAN against HSE06": {"on_each_member's_sign": {"agree": 3, "disagree": 0}, "on_each_pair's_order": {"agree": 2, "disagree": 0, "too_close_to_tell": 1}, "mean_difference": -0.233, "mean_absolute_difference_as_percent_of_the_mean_size": 4.3, "mean_absolute_difference_in_changes_between_members_as_percent_of_their_mean_size": 15.0}, "r²SCAN against HSE06": {"on_each_member's_sign": {"agree": 3, "disagree": 0}, "on_each_pair's_order": {"agree": 2, "disagree": 0, "too_close_to_tell": 1}, "mean_difference": -0.433, "mean_absolute_difference_as_percent_of_the_mean_size": 7.9, "mean_absolute_difference_in_changes_between_members_as_percent_of_their_mean_size": 10.0}}}]}